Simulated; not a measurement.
{"formula": "RuPd7", "space_group": "Fm-3m", "property": "magnetocrystalline anisotropy and orbital moments", "method": {"name": "r²SCAN with spin–orbit coupling, in the projected form, by second variation, summed by tetrahedra", "program": "dft", "known_error": "On 20 ferromagnetic metals in our tests, given their measured structures and orders, it had the measured easy direction for 16 and the anisotropy constant within a factor of two for 10, but another order can reverse its sign. r²SCAN has no unique form for spins that can tilt. On 60 random magnets with small cells, in the DFT code but with smearing, older PAW data and coarser k-meshes, the spin–orbit part in its multicollinear form, which we trust less, differed from the projected form's by a median of 21%, and had the other sign for 6. In the projected form, second variation came within 10% of self-consistent runs for 56 of the 58 of those that had both."}, "notes": ["The anisotropy is for 0 K, and includes the dipolar energy. We haven't tested the orbital moments against measurements.", "An element's sites are numbered as they come in the structure.", "The remaining notes are on the crystal's structure and ground state.", "r²SCAN can give a metal moments that are too large, or that the real one lacks, and can choose the wrong order."], "caution": "The crystal's structure or ground state is in some doubt; see the notes after the results.", "structure": {"cell": {"a": 7.812}, "sites": [["Ru", "4a", 0, 0, 0], ["Pd", "4b", 0.5, 0.5, 0.5], ["Pd", "24d", 0, 0.25, 0.25]], "relaxed_in": "r²SCAN", "starting_structure": "a guess, made by putting other elements into a known structure and scaling its cell"}, "values": {"anisotropy_constant_MJ_per_m3": 1.21, "anisotropy_energy_meV_per_magnetic_atom": 0.9, "easy_axis": "c", "direction_is_clear_of_the_k_point_error": true, "orbital_moments_μB": {"spins along c": {"Ru": 0.131, "Pd1": 0.019, "Pd2": 0.017}, "spins along a": {"Ru": 0.114, "Pd1": 0.003, "Pd2": 0.01}}}, "ground_state": {"method": "r²SCAN", "program": "dft", "energy_above_hull_meV_per_atom": 89, "magnetic_order": "antiferromagnetic", "kind_of_order_is_decided_in_this_method": false}, "notes_on_the_results": {"notes": ["In the calculated order, spins are opposed in 2/3 of the Ru–Ru pairs at 5.52 Å and in none at 7.81 Å. The real crystal's pattern can be another.", "Spin–orbit coupling is added to the collinear state by second variation. In r²SCAN the spin moments within atomic spheres are Ru ±2.23; Pd1 ±0.03; Pd2 ±0.10 and 0.00 μB.", "The easy axis is c. Spins at right angles to it, along a, cost 0.90 meV per magnetic atom more, so K = 1.21 MJ/m³, to within about 0.12 from the k-points and how they are summed. The order has less symmetry than the crystal, and this is for the domain whose spins are reversed by the shortest step along [011] and kept by that along [110].", "In meV per magnetic atom, the energy along a less that along c is made of +0.75 from spin–orbit coupling in second variation with smearing, +0.17 from removing the smearing and −0.01 from the dipolar fields between the atoms (without a sample's shape). Half the change in each element's spin–orbit energy is Ru +1.40, Pd −0.65. That splits what two elements cause together equally between them, and would add up to the first part if second order were exact.", "Orbital moments are means over a site's atoms, projected on orthogonalised (Löwdin) atomic orbitals, in second variation, and positive where parallel to the atom's spin.", "The dipolar part is summed over the spin density of the run without spin–orbit coupling. It leaves out each atom's field on itself, taking an atom to be all the points that lie nearest to it.", "In its projected form, r²SCAN sees the spin density only along the direction that is being tested, so a tilt of the spins away from that direction has no exchange field.", "The finest k-mesh has 6,615 points. The directions' energies are summed on it by tetrahedra, which have no smearing but converge more slowly with the k-mesh. The density, the spin and orbital moments and the elements' shares have a Gaussian smearing of 0.1 eV. The PAW data and the cutoff, of 495 eV, are the defaults of the DFT code.", "The remaining notes are on the crystal's structure and ground state.", "The magnetic order is undecided, since the lowest states are too close to rank with confidence.", "In its magnetic order, a distortion strains the crystal by up to 0.5%, which is averaged out in the structure that is given.", "The ground state leaves out spin–orbit coupling, which is strong on Ru, and can change or remove the moments, and with them the order and any gap."]}, "run_times": {"this_property": ["r²SCAN single point (16 atoms, 245 k-points, spin-polarised): 40 s on 8 vCPUs (Intel Xeon).", "NumPy and SciPy, dipolar sum over the spin density: 12 s on 8 vCPUs (Intel Xeon).", "r²SCAN single point with force-theorem magnetic anisotropy, continued from the converged state, 2 runs (16 atoms, 245 k-points, spin-polarised): 12 min (1,960-point k-mesh for the non-self-consistent bands) and 19 min (6,615-point k-mesh for the non-self-consistent bands) on 8 vCPUs (Intel Xeon).", "Together these used 4.3 vCPU-hours."]}}